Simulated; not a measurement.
{"formula": "Sr3In2", "space_group": "C2/c", "property": "plasma frequency and Fermi velocity", "method": {"name": "r²SCAN", "program": "The DFT code and BoltzTraP2 26.3.1", "known_error": "In our tests on 28 metals, its plasma frequencies missed the measured ones by 13% in the median and were mostly too high, most of all in the magnets Fe and FeSn, at 1.7 and 2.6 times the measured."}, "notes": ["BoltzTraP2 interpolated the bands from 3655 irreducible k-points. The sums over the Fermi surface are at 300 K, without spin–orbit coupling. The plasma frequency is Drude's, unscreened. All electrons are taken to have one mean free path λ, which isn't calculated. Correlations that make electrons heavier are left out."], "values": {"plasma_frequency_eV": 2.24, "rms_fermi_velocity_1e5_m_per_s": 3.2, "resistivity_times_mean_free_path_1e-16_ohm_m2": 34.1, "lowest_plasma_frequency_eV": 2.05, "highest_plasma_frequency_eV": 2.44, "resistivity_times_mean_free_path_along_best_axis_1e-16_ohm_m2": 30.8, "resistivity_times_mean_free_path_along_worst_axis_1e-16_ohm_m2": 39.4}, "structure": {"cell": {"a": 9.345, "b": 9.085, "c": 9.253, "beta": 109.53}, "sites": [["Sr", "4e", 0, 0.1768, 0.25], ["Sr", "8f", 0.2037, 0.4563, 0.9712], ["In", "8f", 0.0975, 0.2107, 0.6554]], "relaxed_in": "r²SCAN", "starting_structure": "a guess, made by putting other elements into another crystal's structure, and relaxing or resizing it with learned potentials"}, "ground_state": {"method": "r²SCAN", "program": "dft", "energy_above_hull_meV_per_atom": 0, "magnetic_order": "none"}, "notes_on_the_results": {"notes": ["The plasma frequency is 2.44 eV at 9° from [101], 2.22 along b and 2.05 at 8° from [10−1], with a root mean square of 2.24. On their own k-mesh, these sums have 0.70 states per eV and atom at the Fermi level.", "The resistivity times λ is 30.8 × 10⁻¹⁶ Ω m² at 3° from [101], 33.3 along b and 39.4 at 4° from [10−1], with a harmonic mean of 34.1."]}, "run_times": {"this_property": ["r²SCAN single point with band energies, 10 runs (10 atoms, 147 k-points): from 13 s (bands at 70 k-points) to 69 s (bands at 1,828 k-points) on 16 vCPUs (AMD EPYC), summing to 5.3 min.", "BoltzTraP2, band interpolation and Boltzmann transport, 4 runs (10 atoms, 6 bands): from 3 s (70 irreducible k-points) to 8 s (1,248 irreducible k-points) on 4 vCPUs (AMD EPYC), summing to 17 s.", "BoltzTraP2, band interpolation and Boltzmann transport (10 atoms, 6 bands, 3,655 irreducible k-points): 33 s on 32 vCPUs (AMD EPYC).", "Together these used 1.7 vCPU-hours."]}}